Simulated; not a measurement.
{"formula": "Sr2GeAs2", "space_group": "P2_1/c", "property": "band gap", "method": {"name": "HSE06, without phonons or spin–orbit coupling, but for the values that name the coupling", "program": "dft", "known_error": "In our tests on 27 semiconductors to which it gave under 1 eV, HSE06 missed the measured gap by 0.2 eV on average."}, "notes": ["HSE06's band edges were sought on its k-mesh, at points where the ground state's bands lie at or near their edges, and where its own levels pointed to a narrower gap. So a place that symmetry doesn't fix is usually taken from those bands, and is only rough.", "Coordinates of k are in the reciprocal axes of the conventional cell."], "structure": {"cell": {"a": 8.398, "b": 9.217, "c": 7.36, "beta": 105.68}, "sites": [["Sr", "4e", 0, 0.1365, 0.2532], ["Sr", "4e", 0.4766, 0.6635, 0.1041], ["Ge", "4e", 0.3576, 0.0385, 0.9797], ["As", "4e", 0.231, 0.606, 0.6726], ["As", "4e", 0.243, 0.1093, 0.6592]], "relaxed_in": "r²SCAN+rVV10", "starting_structure": "a guess, made by putting other elements into another crystal's structure, and relaxing or resizing it with learned potentials"}, "values": {"band_gap_eV": 0.94, "gap_type": "indirect", "valence_top_at": "near k = (0, 0.42, 0)", "conduction_bottom_at": "near k = (0.18, 0, 0.38)", "least_direct_gap_eV": 1.29, "least_direct_gap_at": "near k = (0.36, 0, −0.28)", "band_gap_with_spin_orbit_eV": 0.94}, "ground_state": {"method": "r²SCAN+rVV10", "program": "dft", "energy_above_hull_meV_per_atom": 23, "band_gap_eV": 0.71, "magnetic_order": "none"}, "notes_on_the_results": {"notes": ["Spin–orbit coupling doesn't change the gap in r²SCAN on this structure, and so is taken not to change HSE06's."]}, "run_times": {"this_property": ["HSE06 single point with band energies (20 atoms, 36 k-points, bands at 9 k-points): 29 s on 32 vCPUs (AMD EPYC).", "r²SCAN single point (20 atoms, 20 k-points): 18 s on 4 vCPUs (AMD EPYC).", "r²SCAN single point (20 atoms, 72 k-points): 14 s on 16 vCPUs (AMD EPYC).", "r²SCAN single point with band energies, 4 runs (20 atoms, 40 k-points): from 11 s (bands at 8 k-points) to 44 s (bands at 110 k-points) on 16 vCPUs (AMD EPYC), summing to 1.7 min.", "r²SCAN+SOC single point with band energies (20 atoms, 36 k-points, with a search for the band edges over many further k-points): 36 s on 16 vCPUs (AMD EPYC).", "Together these used 57 vCPU-minutes.", "Of these, the runs added for a study of the band edges with spin–orbit coupling (methods run: r²SCAN, r²SCAN+SOC) used 42 vCPU-minutes.", "A calculation may also rest on runs that weren't added for it."]}}